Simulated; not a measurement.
{"series": "Interstitial N at the 1/2⟨111⟩ screw dislocation in bcc elements", "what_changes": "the host", "about": "These values are gathered from the members' own records, and the series may have further members that aren't given here. A pair of members is compared in the methods that have both. The methods disagree on it if two put it in opposite orders, each by more than any stated margin, and it's otherwise too close to tell if one is within that margin. Signs are counted likewise. A percentage is null where the mean size is within the margin. Agreement between methods doesn't show that they're right.", "quantities": [{"quantity": "the binding energy at the best place found, in eV (positive for attraction)", "methods_and_checks": ["Plane-wave PAW DFT, on periodic arrays of dislocations 1 to 4 nm apart. PBEsol relaxed the structures, or RPBE those of Fe, Co and Ni, and the other methods are single points. This kind of calculation narrowly missed its check against measurements. r²SCAN gave 9 of 13 bindings within a factor of 1.5 (median error 18%), while H in Al, N in Fe, O in Ta and Ag in Al were 36 to 70% too weak. Differences between like cases had 13 of 16 signs right, but a median error of 53%, where 50% was allowed. That covers only the hosts Al, Fe, Ni, Cu, Ag, Ta and W."], "members": [{"member": "Fe", "note": "Its record lists doubts.", "RPBE": 0.43, "r²SCAN": 0.19}, {"member": "Nb", "PBEsol": 0.16, "r²SCAN": 0.12, "RPBE": 0.16}, {"member": "Mo", "PBEsol": 1.47, "r²SCAN": 1.41, "RPBE": 1.34}, {"member": "Ta", "PBEsol": 0.35, "r²SCAN": 0.32, "RPBE": 0.34}, {"member": "W", "PBEsol": 1.81, "r²SCAN": 1.74, "RPBE": 1.66}], "agreement": {"margin": 0.03, "r²SCAN against RPBE": {"on_each_member's_sign": {"agree": 5, "disagree": 0}, "on_each_pair's_order": {"agree": 9, "disagree": 1}, "mean_difference": -0.03, "mean_absolute_difference_as_percent_of_the_mean_size": 11.5, "mean_absolute_difference_in_changes_between_members_as_percent_of_their_mean_size": 18.8}, "PBEsol against RPBE": {"on_each_member's_sign": {"agree": 4, "disagree": 0}, "on_each_pair's_order": {"agree": 6, "disagree": 0}, "mean_difference": 0.0725, "mean_absolute_difference_as_percent_of_the_mean_size": 8.3, "mean_absolute_difference_in_changes_between_members_as_percent_of_their_mean_size": 10.4}}}]}